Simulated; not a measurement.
{"material": "P-3m1 CaMg₂N₂(10-11) on I-42d CaGeN₂(100)", "family": "junctions of semiconductors and insulators", "design": {"substrate": "CaGeN2", "film": "CaMg2N2", "fit": 1}, "method": "One abrupt interface between two stoichiometric slabs in vacuum, at 0 K, with the film strained to the substrate. Indices are on the axes of each space group's standard setting. Each crystal was relaxed beforehand in r²SCAN+rVV10 in VASP. The learned potential PET-MAD ranked its faces and endings, and with D3 chose the arrangement, and but for magnetic metals and some other magnets set the film's thinning and inner displacements and each slab's far face, which DFT holds as they are. r²SCAN+rVV10 in our DFT code (PAW, 480 eV, dipole correction) relaxed up to 6 Å on each side of the interface, and the same atoms of each slab alone, for up to three pairs of endings. The values are those of the pair with the highest work of separation less the cost of its two cuts, which is the potential's less what the bare slabs gain in DFT. Band edges are those of the unstrained bulk crystals in HSE06, plus any spin–orbit shift from r²SCAN in VASP, lined up by the atoms' potentials in each slab's middle, and followed to the interface along any field there.", "check_against_measurements": {"summary": "The valence offsets were compared with published measurements on 103 pairs, whatever face was measured, and the conduction offsets on 40, many of them derived from measured gaps. They were 0.91 and 0.93 eV off (root mean square). Half of the valence offsets were within 0.38 eV, but 19 missed by over 1 eV, and the worst by 3.9 eV. Sorted afterwards, those with a face that is said to be made neutral by a partly filled plane, or with a warning of a field, did no better than predicting no change, and those with a gap of over 6 eV were about 1.2 eV off. The work and the dipole are unchecked. About a fifth of the library was added after this comparison: most of its magnets, ordered alloys and semimetals, every crystal of over 24 atoms, and those with Pr, Nd or a noble gas.", "properties": {"valence offset": {"bar": "missed, with a mean error in a change of 0.92 eV, against a bar of 0.35 and 1.76 for predicting no change", "least_change_taken_as_resolved": "0.95 eV"}, "conduction offset": {"bar": "missed, with a mean error in a change of 0.70 eV, against a bar of 0.35 and 1.42 for predicting no change", "least_change_taken_as_resolved": "0.95 eV"}}}, "warnings": ["Nothing tests how far the two crystals would react in time, or whether this interface could be grown. Other faces, endings or oxygen contents can give very different values."], "caution": "Some of these results are doubtful; see the notes after them.", "substrate": {"formula": "CaGeN2", "space_group": "I-42d", "lattice_lengths_A": [5.435, 5.435, 7.067], "face": "(100)", "cells_in_the_ending": 1, "outer_planes_before_relaxing": "N, N at 0.4 Å, Ca₂Ge₂ at 1.4 Å, N at 2.3 Å (the cut goes through a plane of N₂, and leaves it partly filled, with N)", "on_the_relaxed_bare_face": "each element's outermost atom lies at a depth of 0.0 Å for Ca, 0.7 Å for N and 1.6 Å for Ge", "hse06_gap_eV": 4.01, "r2scan_rvv10_gap_without_spin_orbit_coupling_eV": 3.28, "spin_orbit_coupling_included": true, "bare_ionisation_energy_eV": 4.79, "bare_electron_affinity_eV": 0.78}, "film": {"formula": "CaMg2N2", "space_group": "P-3m1", "lattice_lengths_A": [3.523, 3.523, 6.041], "face": "(10-11)", "cells_in_the_ending": 1, "outer_planes_before_relaxing": "Mg, CaN at 0.7 Å, N at 1.0 Å, Mg at 1.7 Å", "on_the_relaxed_bare_face": "each element's outermost atom lies at a depth of 0.0 Å for Mg, 0.5 Å for N and 0.6 Å for Ca", "note": "The lattice lengths are the unstrained crystal's, and the bare levels the strained film's.", "hse06_gap_eV": 3.31, "r2scan_rvv10_gap_without_spin_orbit_coupling_eV": 2.78, "spin_orbit_coupling_included": false, "bare_ionisation_energy_eV": 4.19, "bare_electron_affinity_eV": 0.88}, "fit": "3 cells of CaMg₂N₂(10-11) on 2 of CaGeN₂(100), with [01-1-1] along [011], in 76.8 Å² and 217 atoms; the film is strained by +4.4% and +2.9% in the plane and −2.3% along its normal", "values": {"valence_offset_eV": 1.08, "conduction_offset_eV": 0.38, "work_of_separation_J_per_m2": 1.07, "shortest_distance_across_A": 2.02, "interface_dipole_eV": 0.47, "alignment": "staggered (type II), with the lower conduction edge in CaGeN₂ and the higher valence edge in CaMg₂N₂"}, "standard_errors": {}, "definitions": {"valence_offset_eV": "The film's valence edge less the substrate's.", "conduction_offset_eV": "The film's conduction edge less the substrate's.", "work_of_separation_J_per_m2": "The energy to part the interface into two relaxed slabs, with the film still strained.", "shortest_distance_across_A": "The shortest distance between an atom of the substrate and one of the film.", "interface_dipole_eV": "How far joining raises the film's levels against the substrate's, from where a common vacuum level puts them."}, "search": ["the learned potential PET-MAD, with D3's dispersion, relaxed 32 placings of 2 pairs of endings, and has a work of separation of 1.27 J/m² for this one", "CaGeN₂ ends, before relaxing and in one cell of its face, in N, N at 0.4 Å, Ca₂Ge₂ at 1.4 Å, N at 2.3 Å (the cut goes through a plane of N₂, and leaves it partly filled, with N)", "CaMg₂N₂ ends, before relaxing and in one cell of its face, in Mg, CaN at 0.7 Å, N at 1.0 Å, Mg at 1.7 Å"], "other_endings": ["in the same DFT with CaGeN₂ ending in N, N at 0.4 Å, Ca₂Ge₂ at 1.8 Å, N at 2.7 Å (the cut goes through a plane of N₂, and leaves it partly filled, with N), which ranks 0.14 J/m² behind: valence offset +0.50 eV, conduction offset −0.20 eV, dipole −0.57 eV and work of separation 1.11 J/m², with a bare ionisation energy of 5.26 eV for CaGeN₂ and N–N nearest across (its joined cell's furthest atom, of N, moved 2.13 Å; less sure, for next to no gap in the joined cell, states deep in a bare slab's gap, a rearranged joined cell, a rearranged bare slab and the start of a reaction or of mixing)"], "bonding": "shortest distance across 2.02 Å (Mg–N, the film's atom first); contacts within 1.17 times their covalent radii and 0.7 Å of both atoms' shortest: Mg–N 2.6 per nm² at 2.02–2.03 Å, N–Ca 1.3 per nm² at 2.38 Å, Ca–N 2.6 per nm² at 2.50 Å, Mg–Ca 1.3 per nm² at 3.12 Å", "structure": {"cell_A": [[5.435, 7.067, 0.0], [-5.435, 7.067, 0.0], [0.0, 0.0, 51.2]], "symbols": "N N Ca Ca Ge Ge N N N N Ca Ca Ge Ge N N N N Ca Ca Ge Ge N N N N Ca Ca Ge Ge N N N N Ca Ca Ge Ge N N N N Ca Ca Ge Ge N N N N Ca Ca Ge Ge N N N N Ca Ca Ge Ge N N N N Ca Ca Ge Ge N N N N Ca Ca Ge Ge N N N N Ca Ca Ge Ge N N N N Ca Ca Ge Ge N N N N Ca Ca Ge Ge N N N N Ca Ca Ge Ge N N Mg N Ca N Mg Mg N Ca N Mg Mg N Ca N Mg Mg N Ca N Mg Mg N Ca N Mg Mg N Ca N Mg Mg N Ca N Mg Mg N Ca N Mg Mg N Ca N Mg Mg N Ca N Mg Mg N Ca N Mg Mg N Ca N Mg Mg N Ca N Mg Mg N Ca N Mg Mg N Ca N Mg Mg N Ca N Mg Mg N Ca N Mg Mg N Ca N Mg Mg N Ca N Mg Mg N Ca N Mg Mg N Ca N Mg", "substrate_atoms": 112, "positions_from_the_learned_potential_A": [[-2.16, 7.13, 6.9], [1.67, 2.83, 6.92], [-0.01, 0.14, 7.7], [2.94, 5.05, 7.64], [0.42, 3.28, 8.08], [-2.64, 8.63, 7.74], [-1.18, 9.68, 8.56], [0.99, 4.64, 9.12], [-3.59, 8.3, 9.35], [4.08, 6.22, 9.6], [-2.73, 10.51, 10.47], [-0.04, 1.64, 10.64], [-2.74, 7.1, 10.52], [-0.03, 5.35, 10.55], [1.32, 6.24, 11.46], [-1.81, 7.87, 11.95], [-0.93, 11.42, 11.85], [1.36, 2.65, 12.33], [0.0, 0.0, 13.25], [2.72, 5.3, 13.25], [0.0, 3.53, 13.25], [-2.72, 8.83, 13.25], [-1.36, 9.72, 14.18], [0.93, 4.42, 14.61], [-3.65, 7.95, 14.61], [4.08, 6.18, 15.04], [2.72, 3.53, 15.97], [0.0, 1.77, 15.97], [-2.72, 7.07, 15.97], [0.0, 5.3, 15.97], [1.36, 6.18, 16.9], [-1.79, 7.95, 17.33], [-0.93, 11.48, 17.33], [1.36, 2.65, 17.76], [0.0, 0.0, 18.69], [2.72, 5.3, 18.69], [-0.0, 3.53, 18.69], [-2.72, 8.83, 18.69], [-1.36, 9.72, 19.62], [0.96, 4.35, 20.05], [-3.59, 7.86, 19.98], [4.12, 6.34, 20.46], [-2.74, 10.38, 21.44], [-0.02, 1.46, 21.34], [-2.67, 7.07, 21.4], [0.08, 5.26, 21.39], [1.42, 6.14, 22.28], [-1.72, 8.29, 22.43], [-0.95, 11.41, 22.59], [1.26, 2.38, 23.37], [-4.88, 7.11, 24.38], [2.65, 5.15, 24.12], [-0.27, 3.11, 23.93], [-2.5, 8.71, 24.07], [-1.68, 10.09, 24.98], [-2.61, 7.05, 24.86], [3.27, 7.13, 6.9], [1.67, 9.9, 6.92], [-0.01, 7.21, 7.7], [-2.5, 5.05, 7.64], [0.42, 10.35, 8.08], [2.79, 8.63, 7.74], [-1.18, 2.61, 8.56], [0.99, 11.71, 9.12], [1.84, 8.3, 9.35], [-1.36, 6.22, 9.6], [2.7, 10.51, 10.47], [-0.04, 8.71, 10.64], [2.69, 7.1, 10.52], [-0.03, 12.41, 10.55], [-4.12, 6.24, 11.46], [3.62, 7.87, 11.95], [-0.93, 4.35, 11.85], [1.36, 9.72, 12.33], [-0.0, 7.07, 13.25], [-2.72, 5.3, 13.25], [0.0, 10.6, 13.25], [2.72, 8.83, 13.25], [-1.36, 2.65, 14.18], [0.93, 11.48, 14.61], [1.79, 7.95, 14.61], [-1.36, 6.18, 15.04], [-2.72, 3.53, 15.97], [-0.0, 8.83, 15.97], [2.72, 7.07, 15.97], [-0.0, 12.37, 15.97], [-4.08, 6.18, 16.9], [3.65, 7.95, 17.33], [-0.93, 4.42, 17.33], [1.36, 9.72, 17.76], [-0.0, 7.07, 18.69], [-2.72, 5.3, 18.69], [-0.0, 10.6, 18.69], [2.72, 8.83, 18.69], [-1.36, 2.65, 19.62], [0.93, 11.45, 20.08], [1.75, 7.92, 19.99], [-1.4, 5.99, 20.55], [-2.62, 3.74, 21.61], [0.15, 9.21, 21.46], [2.69, 7.13, 21.37], [-0.01, 12.43, 21.38], [-4.14, 6.31, 22.29], [3.51, 8.28, 22.61], [-0.81, 4.54, 22.98], [1.36, 9.93, 23.59], [-0.25, 6.91, 23.97], [-2.74, 4.66, 25.15], [-0.15, 10.91, 24.23], [2.57, 8.61, 24.19], [-1.43, 2.49, 25.14], [1.88, 7.15, 24.98], [-2.59, 7.22, 44.3], [-0.78, 6.33, 43.81], [-2.58, 4.11, 43.66], [-2.59, 9.29, 43.35], [-0.78, 8.33, 42.74], [-0.77, 5.77, 41.8], [-2.58, 4.79, 41.2], [-0.78, 2.81, 40.95], [-0.77, 7.84, 40.71], [-2.59, 6.89, 40.14], [-2.58, 4.36, 39.12], [-0.77, 3.4, 38.51], [-0.77, 8.44, 38.3], [-2.59, 6.42, 38.1], [-0.77, 5.46, 37.48], [-0.77, 2.92, 36.46], [-0.77, 9.03, 35.85], [-2.58, 7.01, 35.64], [-0.77, 4.99, 35.43], [-2.59, 4.02, 34.82], [-0.77, 8.56, 33.8], [-2.58, 7.59, 33.19], [-0.77, 5.57, 32.98], [-2.59, 3.55, 32.77], [-2.59, 9.65, 32.16], [-2.61, 7.14, 31.12], [-0.81, 6.12, 30.52], [-2.58, 4.25, 30.28], [-2.6, 9.16, 30.13], [-0.82, 8.24, 29.48], [-0.76, 5.71, 28.35], [-2.58, 4.67, 27.69], [-2.4, 10.32, 27.29], [-0.63, 7.69, 27.53], [-2.55, 7.23, 26.86], [1.03, 7.22, 44.3], [2.85, 6.33, 43.81], [1.05, 4.11, 43.66], [1.03, 9.29, 43.35], [2.85, 8.33, 42.74], [2.85, 5.77, 41.8], [1.04, 4.79, 41.2], [-2.59, 9.88, 40.95], [2.85, 7.84, 40.71], [1.04, 6.89, 40.14], [1.04, 4.36, 39.12], [-2.58, 10.46, 38.51], [2.85, 8.44, 38.3], [1.04, 6.42, 38.1], [2.85, 5.46, 37.48], [-2.58, 9.99, 36.46], [2.85, 9.03, 35.85], [1.04, 7.01, 35.64], [2.85, 4.99, 35.43], [1.04, 4.02, 34.82], [2.85, 8.56, 33.8], [1.04, 7.59, 33.19], [2.85, 5.57, 32.98], [1.04, 3.55, 32.77], [1.04, 9.65, 32.16], [0.99, 7.1, 31.13], [2.85, 6.22, 30.69], [0.99, 4.04, 30.27], [1.0, 9.23, 30.13], [2.88, 8.34, 29.7], [2.74, 5.8, 28.71], [1.09, 4.76, 27.83], [1.09, 9.56, 27.65], [2.8, 7.78, 27.78], [1.2, 6.81, 26.85], [4.66, 7.22, 44.3], [-4.4, 6.33, 43.81], [-0.77, 11.17, 43.66], [-0.78, 2.22, 43.35], [-4.4, 8.33, 42.74], [-4.4, 5.77, 41.8], [-0.77, 11.86, 41.2], [1.04, 9.88, 40.95], [-4.4, 7.84, 40.71], [4.66, 6.89, 40.14], [-0.77, 11.43, 39.12], [1.04, 10.46, 38.51], [1.04, 1.38, 38.3], [4.66, 6.42, 38.1], [1.04, 12.53, 37.48], [1.04, 9.99, 36.46], [1.04, 1.96, 35.85], [4.66, 7.01, 35.64], [1.04, 12.06, 35.43], [-0.77, 11.09, 34.82], [1.04, 1.49, 33.8], [4.66, 7.59, 33.19], [1.04, 12.64, 32.98], [-0.77, 10.62, 32.77], [-0.77, 2.59, 32.16], [4.73, 7.11, 31.12], [-4.35, 6.1, 30.51], [-0.74, 11.2, 30.29], [-0.7, 2.15, 30.13], [-4.36, 8.26, 29.37], [1.07, 12.72, 28.34], [-0.89, 11.95, 28.0], [-0.82, 2.72, 27.47], [-4.53, 7.64, 27.39], [4.48, 6.83, 27.18]], "relaxed_positions_A": [[-2.16, 7.13, 6.9], [1.67, 2.83, 6.92], [-0.01, 0.14, 7.7], [2.94, 5.05, 7.64], [0.42, 3.28, 8.08], [-2.64, 8.63, 7.74], [-1.18, 9.68, 8.56], [0.99, 4.64, 9.12], [-3.59, 8.3, 9.35], [4.08, 6.22, 9.6], [-2.73, 10.51, 10.47], [-0.04, 1.64, 10.64], [-2.74, 7.1, 10.52], [-0.03, 5.35, 10.55], [1.32, 6.24, 11.46], [-1.81, 7.87, 11.95], [-0.93, 11.42, 11.85], [1.36, 2.65, 12.33], [0.0, 0.0, 13.25], [2.72, 5.3, 13.25], [0.0, 3.53, 13.25], [-2.72, 8.83, 13.25], [-1.36, 9.72, 14.18], [0.93, 4.42, 14.61], [-3.65, 7.95, 14.61], [4.08, 6.18, 15.04], [2.72, 3.53, 15.97], [0.0, 1.77, 15.97], [-2.72, 7.07, 15.97], [0.0, 5.3, 15.97], [1.36, 6.18, 16.9], [-1.79, 7.95, 17.33], [-0.93, 11.48, 17.33], [1.36, 2.65, 17.76], [0.0, 0.0, 18.69], [2.72, 5.3, 18.69], [0.0, 3.53, 18.69], [-2.72, 8.83, 18.69], [-1.36, 9.72, 19.62], [0.97, 4.32, 20.07], [-3.59, 7.86, 19.98], [4.15, 6.32, 20.49], [-2.7, 10.44, 21.46], [-0.03, 1.48, 21.33], [-2.65, 7.1, 21.41], [0.1, 5.27, 21.4], [1.45, 6.12, 22.29], [-1.66, 8.34, 22.44], [-0.97, 11.62, 22.76], [1.27, 2.35, 23.36], [-4.88, 7.18, 24.47], [2.52, 5.12, 24.24], [-0.25, 3.12, 23.92], [-2.53, 8.66, 24.05], [-1.72, 10.03, 25.0], [-2.61, 7.03, 24.84], [3.27, 7.13, 6.9], [1.67, 9.9, 6.92], [-0.01, 7.21, 7.7], [-2.5, 5.05, 7.64], [0.42, 10.35, 8.08], [2.79, 8.63, 7.74], [-1.18, 2.61, 8.56], [0.99, 11.71, 9.12], [1.84, 8.3, 9.35], [-1.36, 6.22, 9.6], [2.7, 10.51, 10.47], [-0.04, 8.71, 10.64], [2.69, 7.1, 10.52], [-0.03, 12.41, 10.55], [-4.12, 6.24, 11.46], [3.62, 7.87, 11.95], [-0.93, 4.35, 11.85], [1.36, 9.72, 12.33], [0.0, 7.07, 13.25], [-2.72, 5.3, 13.25], [0.0, 10.6, 13.25], [2.72, 8.83, 13.25], [-1.36, 2.65, 14.18], [0.93, 11.48, 14.61], [1.79, 7.95, 14.61], [-1.36, 6.18, 15.04], [-2.72, 3.53, 15.97], [0.0, 8.83, 15.97], [2.72, 7.07, 15.97], [0.0, 12.37, 15.97], [-4.08, 6.18, 16.9], [3.65, 7.95, 17.33], [-0.93, 4.42, 17.33], [1.36, 9.72, 17.76], [0.0, 7.07, 18.69], [-2.72, 5.3, 18.69], [0.0, 10.6, 18.69], [2.72, 8.83, 18.69], [-1.36, 2.65, 19.62], [0.93, 11.4, 20.15], [1.76, 7.85, 19.95], [-1.38, 6.01, 20.56], [-2.59, 3.78, 21.64], [0.22, 9.09, 21.32], [2.7, 7.13, 21.38], [0.04, 12.47, 21.42], [-4.11, 6.36, 22.32], [3.4, 8.43, 22.53], [-0.78, 4.56, 22.99], [1.41, 10.08, 23.73], [-0.26, 6.87, 24.0], [-2.61, 4.67, 25.25], [-0.28, 10.56, 24.05], [2.62, 8.61, 24.22], [-1.38, 2.44, 25.13], [1.86, 7.18, 24.93], [-2.5, 7.29, 44.29], [-0.69, 6.4, 43.8], [-2.49, 4.17, 43.65], [-2.5, 9.35, 43.34], [-0.69, 8.4, 42.74], [-0.68, 5.84, 41.79], [-2.5, 4.86, 41.2], [-0.69, 2.88, 40.94], [-0.68, 7.9, 40.7], [-2.5, 6.96, 40.13], [-2.5, 4.43, 39.12], [-0.68, 3.46, 38.5], [-0.68, 8.51, 38.3], [-2.5, 6.49, 38.09], [-0.69, 5.53, 37.48], [-0.68, 2.99, 36.45], [-0.68, 9.09, 35.84], [-2.5, 7.07, 35.63], [-0.69, 5.06, 35.43], [-2.5, 4.09, 34.81], [-0.68, 8.62, 33.79], [-2.5, 7.66, 33.18], [-0.68, 5.64, 32.97], [-2.5, 3.62, 32.76], [-2.5, 9.72, 32.15], [-2.51, 7.21, 31.12], [-0.72, 6.19, 30.5], [-2.48, 4.3, 30.31], [-2.51, 9.29, 30.07], [-0.73, 8.31, 29.48], [-0.67, 5.79, 28.35], [-2.5, 4.76, 27.63], [-2.35, 10.28, 27.41], [-0.57, 7.79, 27.5], [-2.46, 7.26, 26.86], [1.12, 7.29, 44.29], [2.93, 6.4, 43.8], [1.13, 4.17, 43.65], [1.12, 9.35, 43.34], [2.93, 8.4, 42.74], [2.94, 5.84, 41.79], [1.13, 4.86, 41.2], [-2.5, 9.95, 40.94], [2.94, 7.9, 40.7], [1.13, 6.96, 40.13], [1.13, 4.43, 39.12], [-2.5, 10.53, 38.5], [2.94, 8.51, 38.3], [1.13, 6.49, 38.09], [2.94, 5.53, 37.48], [-2.5, 10.06, 36.45], [2.94, 9.09, 35.84], [1.13, 7.07, 35.63], [2.94, 5.06, 35.43], [1.13, 4.09, 34.81], [2.94, 8.62, 33.79], [1.13, 7.66, 33.18], [2.94, 5.64, 32.97], [1.13, 3.62, 32.76], [1.13, 9.72, 32.15], [1.08, 7.16, 31.14], [2.94, 6.25, 30.65], [1.08, 4.11, 30.3], [1.09, 9.32, 30.11], [2.97, 8.4, 29.68], [2.8, 5.87, 28.66], [1.16, 4.82, 27.78], [1.18, 9.66, 27.72], [2.87, 7.87, 27.76], [1.26, 6.94, 26.85], [4.75, 7.29, 44.29], [-4.31, 6.4, 43.8], [-0.68, 11.24, 43.65], [-0.69, 2.29, 43.34], [-4.31, 8.4, 42.74], [-4.31, 5.84, 41.79], [-0.68, 11.93, 41.2], [1.12, 9.95, 40.94], [-4.31, 7.9, 40.7], [4.75, 6.96, 40.13], [-0.68, 11.5, 39.12], [1.13, 10.53, 38.5], [1.13, 1.44, 38.3], [4.75, 6.49, 38.09], [1.13, 12.59, 37.48], [1.13, 10.06, 36.45], [1.13, 2.03, 35.84], [4.75, 7.07, 35.63], [1.13, 12.12, 35.43], [-0.69, 11.16, 34.81], [1.13, 1.56, 33.79], [4.75, 7.66, 33.18], [1.13, 12.7, 32.97], [-0.69, 10.69, 32.76], [-0.69, 2.65, 32.15], [4.82, 7.18, 31.13], [-4.27, 6.2, 30.47], [-0.67, 11.28, 30.31], [-0.62, 2.24, 30.11], [-4.28, 8.32, 29.38], [1.17, 12.8, 28.33], [-0.77, 12.01, 27.91], [-0.71, 2.8, 27.51], [-4.43, 7.76, 27.37], [4.57, 6.95, 27.24]], "largest_force_eV_per_A": 0.074}, "notes_on_the_results": {"warnings": ["Alone, the slab of CaGeN₂ has states deep in its gap, as a face that isn't fully reconstructed does. Its bare levels, the dipole and the work may therefore be far from a real surface's, and so may the line-up where the crystals hardly bond.", "The joined cell has rearranged, moving an atom of N in CaGeN₂ by 1.5 Å, and another search could end elsewhere.", "Alone, the slab of CaGeN₂ has rearranged, moving an atom of Ca by 1.9 Å. Its bare levels are that slab's, and the work is measured against it."]}, "run_times": ["structure search with the learned potential PET-MAD and D3 (217 atoms): 735 s on 16 vCPUs (AMD EPYC).", "r²SCAN+rVV10 potentials and edges of a bulk crystal in our DFT code, 2 runs (5 to 8 atoms): 5 s each on 16 vCPUs (AMD EPYC).", "HSE06 band edges of a bulk crystal in our DFT code, 2 runs (5 to 8 atoms): 5 to 9 s each on 16 vCPUs (AMD EPYC, Intel Xeon).", "r²SCAN+rVV10 relaxation of a slab in our DFT code, 5 runs (105 to 217 atoms): 50 to 2,572 s each on 16 vCPUs (Intel Xeon).", "r²SCAN+rVV10 single point of a slab in our DFT code, 2 runs (217 atoms): 313 to 341 s each on 60 vCPUs (Intel Xeon).", "r²SCAN+rVV10 single point of a slab in our DFT code, 3 runs (105 to 112 atoms): 79 to 316 s each on 16 vCPUs (AMD EPYC, Intel Xeon)."]}